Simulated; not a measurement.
{"series": "Wet etching by F⁻, with 6 further water molecules: Si(GeH₃)–GeH₃, with H or OH on the centre", "what_changes": "the number of OH groups on the centre", "about": "These values are gathered from the members' own records, and the series may have further members that aren't given here. A pair of members is compared in the methods that have both. The methods disagree on it if two put it in opposite orders, each by more than any stated margin, and it's otherwise too close to tell if one is within that margin. Signs are counted likewise. A percentage is null where the mean size is within the margin. Agreement between methods doesn't show that they're right.", "quantities": [{"quantity": "the free-energy barrier at 25 °C, in kJ/mol, as the largest rise from the separate reactants, their complex or an intermediate", "methods_and_checks": ["Each cluster is a free molecule, whose name gives the bond that breaks after a dash, or as atoms 1 and 2 of its SMILES, and one step's rate isn't a film's etch rate. The functionals' values are def2-TZVPD single points by PySCF 2.15.1, in SMD water unless another continuum is named, on B3LYP-D4's structures, which a learned potential proposed, and with B3LYP-D4's vibrations. Any CCSD(T) is Psi4 1.11's DLPNO, with MP2's correction to the basis limit and ωB97M-V's solvation. The separate reactants are the cluster alone, and the etchant with its waters, each at 1 mol/L but for water, which is pure. Every method's barrier is along the path whose top is the lowest found by ωB97M-V, though it may start from a minimum beside that path, and every method's highest free energy is on that same path, which needn't be the lowest by the other methods. These calculations missed their check against measurements. ωB97M-V's barriers are 13 kJ/mol (17%) off on average for molecules in water, and order 49 of 53 clearly different pairs rightly, but its differences are about as far off as the measured ones are large. Against films' etch rates it's 27 kJ/mol (30%) off for Si, Ge and their compounds, and 44 (54%) too low for metals' oxides. It orders only 24 of 35 clear pairs of films rightly, and wrongly makes nitride faster than silica in dilute HF, and Ge slower than Si in H₂O₂."], "members": [{"member": "SiH₂(GeH₃)–GeH₃", "note": "Associative.", "ωB97M-V": 92.6, "PBE0-D3(BJ)": 98.4, "r²SCAN-D4": 90.1, "LC-ωPBE-D3(BJ)": 114.2, "ωB97M-V in C-PCM": 74.5}, {"member": "Si(GeH₃)(OH)₂–GeH₃", "note": "Associative.", "ωB97M-V": 47.8, "PBE0-D3(BJ)": 49.3, "r²SCAN-D4": 40.2, "LC-ωPBE-D3(BJ)": 66.8, "ωB97M-V in C-PCM": 32.0}], "agreement": {"margin": 4.0, "all methods": {"on_each_member's_sign": {"agree": 2, "disagree": 0}, "on_each_pair's_order": {"agree": 1, "disagree": 0}}, "PBE0-D3(BJ) against ωB97M-V": {"on_each_member's_sign": {"agree": 2, "disagree": 0}, "on_each_pair's_order": {"agree": 1, "disagree": 0}, "mean_difference": 3.65, "mean_absolute_difference_as_percent_of_the_mean_size": 5.2, "mean_absolute_difference_in_changes_between_members_as_percent_of_their_mean_size": 9.6}, "r²SCAN-D4 against ωB97M-V": {"on_each_member's_sign": {"agree": 2, "disagree": 0}, "on_each_pair's_order": {"agree": 1, "disagree": 0}, "mean_difference": -5.05, "mean_absolute_difference_as_percent_of_the_mean_size": 7.2, "mean_absolute_difference_in_changes_between_members_as_percent_of_their_mean_size": 11.4}, "LC-ωPBE-D3(BJ) against ωB97M-V": {"on_each_member's_sign": {"agree": 2, "disagree": 0}, "on_each_pair's_order": {"agree": 1, "disagree": 0}, "mean_difference": 20.3, "mean_absolute_difference_as_percent_of_the_mean_size": 28.9, "mean_absolute_difference_in_changes_between_members_as_percent_of_their_mean_size": 5.8}, "ωB97M-V in C-PCM against ωB97M-V": {"on_each_member's_sign": {"agree": 2, "disagree": 0}, "on_each_pair's_order": {"agree": 1, "disagree": 0}, "mean_difference": -16.9, "mean_absolute_difference_as_percent_of_the_mean_size": 24.1, "mean_absolute_difference_in_changes_between_members_as_percent_of_their_mean_size": 5.1}}}, {"quantity": "the path's highest free energy above the separate reactants at 25 °C, in kJ/mol", "methods_and_checks": ["Each cluster is a free molecule, whose name gives the bond that breaks after a dash, or as atoms 1 and 2 of its SMILES, and one step's rate isn't a film's etch rate. The functionals' values are def2-TZVPD single points by PySCF 2.15.1, in SMD water unless another continuum is named, on B3LYP-D4's structures, which a learned potential proposed, and with B3LYP-D4's vibrations. Any CCSD(T) is Psi4 1.11's DLPNO, with MP2's correction to the basis limit and ωB97M-V's solvation. The separate reactants are the cluster alone, and the etchant with its waters, each at 1 mol/L but for water, which is pure. Every method's barrier is along the path whose top is the lowest found by ωB97M-V, though it may start from a minimum beside that path, and every method's highest free energy is on that same path, which needn't be the lowest by the other methods. These calculations missed their check against measurements. ωB97M-V's barriers are 13 kJ/mol (17%) off on average for molecules in water, and order 49 of 53 clearly different pairs rightly, but its differences are about as far off as the measured ones are large. Against films' etch rates it's 27 kJ/mol (30%) off for Si, Ge and their compounds, and 44 (54%) too low for metals' oxides. It orders only 24 of 35 clear pairs of films rightly, and wrongly makes nitride faster than silica in dilute HF, and Ge slower than Si in H₂O₂."], "members": [{"member": "SiH₂(GeH₃)–GeH₃", "ωB97M-V": 92.6, "PBE0-D3(BJ)": 98.4, "r²SCAN-D4": 90.1, "LC-ωPBE-D3(BJ)": 114.2, "ωB97M-V in C-PCM": 74.5}, {"member": "Si(GeH₃)(OH)₂–GeH₃", "ωB97M-V": 47.8, "PBE0-D3(BJ)": 49.3, "r²SCAN-D4": 40.2, "LC-ωPBE-D3(BJ)": 66.8, "ωB97M-V in C-PCM": 32.0}], "agreement": {"margin": 4.0, "all methods": {"on_each_member's_sign": {"agree": 2, "disagree": 0}, "on_each_pair's_order": {"agree": 1, "disagree": 0}}, "PBE0-D3(BJ) against ωB97M-V": {"on_each_member's_sign": {"agree": 2, "disagree": 0}, "on_each_pair's_order": {"agree": 1, "disagree": 0}, "mean_difference": 3.65, "mean_absolute_difference_as_percent_of_the_mean_size": 5.2, "mean_absolute_difference_in_changes_between_members_as_percent_of_their_mean_size": 9.6}, "r²SCAN-D4 against ωB97M-V": {"on_each_member's_sign": {"agree": 2, "disagree": 0}, "on_each_pair's_order": {"agree": 1, "disagree": 0}, "mean_difference": -5.05, "mean_absolute_difference_as_percent_of_the_mean_size": 7.2, "mean_absolute_difference_in_changes_between_members_as_percent_of_their_mean_size": 11.4}, "LC-ωPBE-D3(BJ) against ωB97M-V": {"on_each_member's_sign": {"agree": 2, "disagree": 0}, "on_each_pair's_order": {"agree": 1, "disagree": 0}, "mean_difference": 20.3, "mean_absolute_difference_as_percent_of_the_mean_size": 28.9, "mean_absolute_difference_in_changes_between_members_as_percent_of_their_mean_size": 5.8}, "ωB97M-V in C-PCM against ωB97M-V": {"on_each_member's_sign": {"agree": 2, "disagree": 0}, "on_each_pair's_order": {"agree": 1, "disagree": 0}, "mean_difference": -16.9, "mean_absolute_difference_as_percent_of_the_mean_size": 24.1, "mean_absolute_difference_in_changes_between_members_as_percent_of_their_mean_size": 5.1}}}]}